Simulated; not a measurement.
{"property": "nucleation of a metal on a surface: a small cluster, flat against heaped", "metal": "Ru", "atoms": 3, "substrate": "bare monoclinic ZrO₂(-111)", "series": ["Ru clusters on bare monoclinic ZrO₂(-111), by the number of atoms", "Clusters of 3 atoms on bare monoclinic ZrO₂(-111), by the metal", "Clusters of 3 Ru atoms, by the substrate"], "slab": "The slab was cut from the bulk crystal, with 3 trilayers, of which the lowest is held. Its back is bare and relaxed. Its cell has 108 atoms.", "method": "Plane-wave PAW DFT, with a dipole correction, a 2×2 k-mesh and 0.03 eV of Gaussian smearing, from which the energies are extrapolated to none. r²SCAN+rVV10 (cutoff 570 eV) chose the structures. PBEsol (510 eV) and rev-vdW-DF2 (510 eV) relaxed those again wherever they give a value, with no wider search. All are on r²SCAN+rVV10's lattice. In the DFT code each final energy had a search for lower electronic states with collinear spins, which doesn't try every magnetic order. There is no spin–orbit, zero-point or thermal term, and no vibrations were calculated. The free atom is in each method's lowest state, which needn't be the real atom's.", "search": "The learned potentials PET-MAD-S v1.6.0 and PET-OMat-S v1.0.0 (with D3) and a third one relaxed 390 random, grown and altered starts, and any that split or came within 4.3 Å of its periodic image was dropped. r²SCAN+rVV10 at 450 eV on a 1×1 k-mesh shifted off Γ began to relax 21 of their low structures, and went on with 8, of which 3 had the full settings. A potential also chose some of the relaxations' steps, but every structure here ends on DFT's own forces (at most 0.06 eV/Å, or 0.08 in the other relaxed methods).", "definitions": "A cluster is heaped if an atom sits on top of others, or stands over 1.2 Å above one and clearly further from the slab, so an upright one counts. Any other is called flat, and can be tilted, puckered or even three-dimensional. Either may be a saddle. One under which a bond of the slab has parted counts apart, as reacted. Reactions, alloying and defects weren't searched for. But for their difference, the energies are of the lower of flat and heaped, and a positive binding is a gain.", "known_errors": "This method missed our own marks against measurements. In r²SCAN+rVV10, dimers' binding on metals had a median error of 47% (0.09 eV; always guessing the measured median gives 34%), too strong in 6 of 14, with the right sign in 10 of 11 changes over 0.1 eV. Lone atoms' binding, nearly all on metals, had a median error of 26% (0.53 eV; always guessing the measured median gives 15%), too strong in 21 of 26, with the right sign in 48 of 62 changes over 0.1 eV. Whether the flat cluster of six is the lower gave the observed wetting in 50 of 59 pairs, and wrongly said 'wets' in 9 and 'does not wet' in 0, while guessing that metals alone are wetted gets 50. No nitride, silica or passivated face was among these. A search of twice the effort from another seed, on 25 random pairs of this sort, ended over 0.1 eV lower for 8 of 129 structures and as much higher for 1 (by at most 1.2 eV, or 11% of that one's binding against free atoms). It found 6 forms that the first hadn't, and missed 3. With a denser mesh (and a metal one layer thicker) or a wider sheet, the binding per atom of 12 clusters of four against free atoms moved by at most 0.09 eV (2%). Heaped less flat moved by at most 0.11 eV (10% of its mean size), but for one case whose new search missed the lowest heap, by 2.0 eV.", "doubts": ["Some of these results are doubtful; see the notes after them."], "note": "Its flat form's atoms differ in height by 1.0 Å, so that form isn't a level layer.", "energies_eV": {"heaped less flat, for the whole cluster (positive if flat is lower)": {"r²SCAN+rVV10": -0.04, "rev-vdW-DF2": 0.45}, "binding per atom, against lone adatoms": {"r²SCAN+rVV10": 1.07, "PBEsol": 1.04, "rev-vdW-DF2": 1.04}, "binding of the last atom, against a lone adatom": {"r²SCAN+rVV10": 1.65, "PBEsol": 1.79, "rev-vdW-DF2": 1.79}, "energy per atom over the bulk metal": {"r²SCAN+rVV10": 2.95, "PBEsol": 3.12, "rev-vdW-DF2": 2.97}, "binding per atom, against free atoms": {"r²SCAN+rVV10": 3.72, "PBEsol": 4.65, "rev-vdW-DF2": 4.19}}, "agreement_on_the_sign": {"heaped less flat, for the whole cluster (positive if flat is lower)": "too close to tell, as a value is within 0.05 eV of zero", "binding per atom, against lone adatoms": "all 3 methods agree"}, "changes_of_form": ["In PBEsol the heaped cluster became flat.", "The methods' values for the heaped cluster are of unlike magnetic states, whose atoms' moments sum to 5.8 μB in r²SCAN+rVV10, 1.9 μB in PBEsol and 5.6 μB in rev-vdW-DF2."], "structures_in_r²SCAN+rVV10": {"surface_cell_ang": [[11.97, 0.0], [-4.98, 11.11]], "flat": {"shape": "planar", "raised_atoms": 0, "distances_between_neighbours_ang": [2.25, 2.27, 2.83], "each_atom's_nearest_in_the_slab_ang": ["O 2.08, O 2.18", "O 2.03, O 2.07", "Zr 3.01, O 3.20"], "heights_over_the_clean_slab's_highest_atom_but_H_ang": [0.63, 0.55, 1.56], "largest_move_of_a_slab_atom_but_H_ang": 0.4, "bader_charge_e": 0.24, "atoms'_Hirshfeld_moments_muB": [0.1, 0.6, 1.3], "moment_of_the_cell_muB": 2.0, "highest_filled_and_lowest_empty_level_on_the_mesh_from_the_vacuum_eV": [-4.58, -3.5], "binding_within_the_cluster_lifted_off_and_frozen_eV": 6.1, "binding_of_that_frozen_cluster_to_the_slab_eV": 5.01, "distance_to_its_periodic_image_ang": 9.7, "atoms_from_its_middle_ang": ["Ru -0.51 -1.42 -0.28", "Ru -0.48 1.41 -0.36", "Ru 0.98 0.02 0.64"], "nearest_slab_atoms_ang": ["O -0.51 1.16 -2.37", "O -0.38 3.42 -0.84", "O -1.30 -1.33 -2.21", "O -0.90 -3.49 -0.84", "Zr 0.82 -0.73 -2.27", "Zr -2.51 0.47 -2.05", "Zr 0.89 2.77 -2.41", "Zr -2.62 -2.97 -1.86", "O -3.07 2.64 -1.43", "O 2.83 -1.21 -1.66", "O 1.16 -2.74 -2.87", "O -3.69 -1.11 -1.36"]}, "heaped": {"shape": "planar", "raised_atoms": 1, "distances_between_neighbours_ang": [2.34, 2.36, 2.51], "each_atom's_nearest_in_the_slab_ang": ["O 2.17, O 2.25", "O 2.12, O 2.33", "Zr 3.93"], "heights_over_the_clean_slab's_highest_atom_but_H_ang": [0.65, 0.75, 2.49], "largest_move_of_a_slab_atom_but_H_ang": 0.38, "bader_charge_e": 0.23, "atoms'_Hirshfeld_moments_muB": [1.5, 1.6, 2.7], "moment_of_the_cell_muB": 6.0, "highest_filled_and_lowest_empty_level_on_the_mesh_from_the_vacuum_eV": [-4.57, -3.45], "binding_within_the_cluster_lifted_off_and_frozen_eV": 6.5, "binding_of_that_frozen_cluster_to_the_slab_eV": 4.64, "distance_to_its_periodic_image_ang": 10.1, "atoms_from_its_middle_ang": ["Ru -0.15 1.25 -0.65", "Ru -0.43 -1.25 -0.55", "Ru 0.58 0.00 1.19"], "nearest_slab_atoms_ang": ["O -1.10 -1.21 -2.56", "O -0.34 1.24 -2.80", "O -0.15 3.41 -1.26", "O -0.72 -3.46 -1.23", "Zr 0.98 -0.58 -2.67", "Zr -2.32 0.59 -2.46", "Zr 1.08 2.84 -2.81", "Zr -2.41 -2.86 -2.24", "O -3.50 -1.00 -1.76", "O -2.87 2.72 -1.83"]}}, "lone_adatom": {"binding_against_the_free_atom_eV": {"r²SCAN+rVV10": 2.65, "PBEsol": 3.61, "rev-vdW-DF2": 3.14}, "in_r²SCAN+rVV10": {"each_atom's_nearest_in_the_slab_ang": ["O 2.00, O 2.07"], "heights_over_the_clean_slab's_highest_atom_but_H_ang": [0.22], "largest_move_of_a_slab_atom_but_H_ang": 0.65, "bader_charge_e": 0.19, "atoms'_Hirshfeld_moments_muB": [0.0], "moment_of_the_cell_muB": 0.0, "highest_filled_and_lowest_empty_level_on_the_mesh_from_the_vacuum_eV": [-4.52, -2.83]}}, "free_atom's_unpaired_electrons": {"r²SCAN+rVV10": 4.0, "PBEsol": 4.0, "rev-vdW-DF2": 4.0, "HSE06+D3(BJ)": 4.0}, "bulk_metal_cohesive_energy_eV": {"r²SCAN+rVV10": 6.67, "PBEsol": 7.77, "rev-vdW-DF2": 7.16}, "clean_slab_in_r²SCAN+rVV10": {"band_edges_from_the_vacuum_on_a_2x2_mesh_through_Gamma_eV": [-6.85, -2.73]}, "other_runs": "Those of the lone adatom, the clean slab and the other references are in this pair's record of two atoms, and each smaller cluster's in its own.", "notes_on_the_results": {"doubts": ["With 1 Ru a reacted structure lies lower in r²SCAN+rVV10, so the intact ones that the energies use are only metastable.", "The program questioned the state or energy of the lone adatom in HSE06+D3(BJ) (dispersion_reference_change)."]}, "run_times": ["relaxations with a learned potential, and not DFT, 4 runs (111 atoms): 1 to 17 s each on one shared H100.", "search for a cluster's structures on the learned potential PET-MAD-S v1.6.0 (111 atoms): 675 s on 8 vCPUs (AMD EPYC).", "search for a cluster's structures on the learned potential PET-OMat-S v1.0.0 (111 atoms): 498 s on 8 vCPUs (AMD EPYC).", "r²SCAN+rVV10 points of a first look at a cluster, in the DFT code, 10 runs (111 atoms): 433 to 1,309 s each on 8 vCPUs (AMD EPYC, AMD EPYC 9755, Intel Xeon).", "r²SCAN+rVV10 points of a first look at a cluster (first steps chosen on PET-MAD-S v1.6.0, corrected to them), in the DFT code, 5 runs (111 atoms): 481 to 1,565 s each on 8 vCPUs (AMD EPYC, AMD EPYC 9755, Intel Xeon).", "r²SCAN+rVV10 points of a first look at a cluster (first steps chosen on PET-OMat-S v1.0.0, corrected to them), in the DFT code, 6 runs (111 atoms): 568 to 2,411 s each on 8 vCPUs (AMD EPYC 9755, Intel Xeon).", "r²SCAN+rVV10 points that relax a cluster, in the DFT code (111 atoms): 277 s on 8 vCPUs (AMD EPYC).", "r²SCAN+rVV10 points that relax a cluster (first steps chosen on PET-OMat-S v1.0.0, corrected to them), in the DFT code, 5 runs (111 atoms): 218 to 623 s each on 8 vCPUs (AMD EPYC, AMD EPYC 9755, Intel Xeon).", "r²SCAN+rVV10 points that relax a cluster (first steps chosen on PET-MAD-S v1.6.0, corrected to them), in the DFT code, 2 runs (111 atoms): 356 to 1,350 s each on 8 vCPUs (AMD EPYC 9755).", "r²SCAN+rVV10 points that relax a cluster, with the search for lower states, in the DFT code (111 atoms): 1,748 s on 16 vCPUs (Intel Xeon).", "r²SCAN+rVV10 points that relax a cluster, with the search for lower states (first steps chosen on PET-OMat-S v1.0.0, corrected to them), in the DFT code (111 atoms): 3,719 s on 16 vCPUs (Intel Xeon).", "r²SCAN+rVV10 points that relax a cluster, with the search for lower states (first steps chosen on PET-MAD-S v1.6.0, corrected to them), in the DFT code (111 atoms): 1,089 s on 16 vCPUs (AMD EPYC).", "PBEsol points that relax a cluster, with the search for lower states, in the DFT code (111 atoms): 1,246 s on 16 vCPUs (Intel Xeon).", "rev-vdW-DF2 points that relax a cluster, with the search for lower states, in the DFT code (111 atoms): 503 s on 16 vCPUs (Intel Xeon).", "r²SCAN+rVV10 single points of a cluster lifted off its slab, with the search for lower states, in the DFT code, 2 runs (3 atoms): 265 to 1,395 s each on 8 vCPUs (AMD EPYC, Intel Xeon).", "PBEsol points that relax a cluster, with the search for lower states (first steps chosen on PET-OMat-S v1.0.0, corrected to them), in the DFT code (111 atoms): 5,852 s on 16 vCPUs (Intel Xeon).", "rev-vdW-DF2 points that relax a cluster, with the search for lower states (first steps chosen on PET-OMat-S v1.0.0, corrected to them), in the DFT code (111 atoms): 931 s on 16 vCPUs (AMD EPYC)."]}